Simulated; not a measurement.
{"reaction": "TaCl5 + GeH3 → TaCl4 + GeH3Cl", "what": "Abstraction in the gas: GeH3 takes Cl from Ta.", "about": "One reaction of two uncharged molecules in the gas. The first is a precursor for atomic layer or chemical vapour deposition, a fragment of one or the product of its earlier exchanges, and the other a co-reactant, etchant, by-product or radical that it may meet. Such reactions run where doses overlap, and are only analogues of those on a surface. The reaction was listed by rule, so the same pair may react faster in another way, and its molecules may never have been made. Each is taken as a monomer, though some, such as BH3 and many of Al's, dimerise. Formulas show which atoms are joined, and no multiple bonds.", "method": {"program": "PySCF 2.15.1, in Gaussian basis sets with density fitting. Elements beyond Kr have scalar-relativistic core potentials, and lighter ones no relativity.", "search": "The learned potential OrbMol-v2 searched each molecule's shapes, conformers and spins. It sought the path from random guesses with the bonds half made, and by drawing the free molecules together, and followed each saddle down on both sides. Isomers of one complex are taken to interconvert freely.", "structures": "The lowest few forms of each molecule and the lowest path's saddles were relaxed in ωB97X-D3(BJ), in def2-TZVP with def2-SVP on C and H. So were that path's intermediates, and the reactants' complex and the deepest one where the potential binds them by over 34 kJ/mol, in one whole spin. That functional also gave the harmonic vibrations (by finite differences), the dipoles, the Mayer bond orders and the Hirshfeld charges, whose free atoms are spherical, spin-restricted Hartree–Fock ones.", "energies": "Single points on those structures in def2-TZVPD, with no counterpoise correction. ωB97M-V is the main method, and each molecule has the spin that is lowest in it. Open shells are unrestricted, and so is a singlet saddle, pair's complex or molecule with a partly filled d shell, where ωB97X-D3(BJ) finds that lower. Those states were tested for stability only in that functional, from which the others start. The d⁰ molecules of Cr, Ru and Os were tested too, unless a doubt says otherwise, but are taken as open shells only where all four functionals prefer that by 8 kJ/mol or more, since exact exchange favours it. Other singlet molecules are restricted and untested. r²SCAN has no exact exchange, and usually puts barriers too low. Spin–orbit coupling is left out, but for the levels of free O, OH and halogen atoms, which are from separate first-order PBE0 runs in our DFT code.", "CCSD(T)": "On restricted Hartree–Fock orbitals with a frozen core, in def2-TZVPP, plus MP2's change on going to def2-QZVPP. It isn't extrapolated to a complete basis. Transition metals' outer s and p shells, and the d shells of Ga to Br and In to I, are correlated in these valence bases with no counterpoise correction, which overbinds their saddles and complexes (by up to 26 kJ/mol, or 39%, in a few tests in MP2).", "thermal_terms": "Ideal gases at 1 bar, of rigid rotors with unscaled harmonic vibrations, each in one conformer. The entropy of modes under about 100 cm⁻¹ is damped by Grimme's formula. All the methods share these terms.", "rates": "Transition-state theory from the free reactants over each saddle, with Eckart's tunnelling. That is in series with their meeting, as hard spheres 5 Å across, and with the products' parting, by detailed balance with such a meeting (or for a single product, with its falling apart at kT/h). They're forward rates, in the limit of high pressure, with any complex in a steady state. An error of 10 kJ/mol changes one eightfold at 300 °C. The shared entropies' error can be tenfold too, and isn't in the spread."}, "known_errors": ["Against measurements on small molecules, ωB97M-V missed three of our five marks. Its reaction enthalpies are off by 7 kJ/mol on average (8%) in 27 cases with no transition metal, which passed, and by 20 (24%) in 14 with one, which missed. Its 16 rates of abstraction are off threefold on average, which passed. Its 12 other rates are off twentyfold, and their changes between like cases by 106%, which missed. The worst are its only two of transition metals: Ti(NMe2)4 with NH3 is ten million times too slow, for no known reason, and Fe(CO)4 with H2, which changes spin, 20,000 times too fast. Its 20 activation energies are off by 7 kJ/mol (42%), which missed. In that order CCSD(T), which lacks that Ti case, is off by 6%, 16%, elevenfold, eightfold and 21%. Four more cases have no calculated rate. Nearly all the rates are of silanes and germanes, and none is of Mo, W, Ru, Rh or Ir, nor of an exchange between centres, a silylation, an addition to an oxo or a transfer of O.", "In 47 random cases with a rate, most of them small, a separate search from other random starts gave one over ten times higher in 1 (2%), by 300,000 times, and over ten times lower in 2.", "DFT refines only the potential's lowest saddle for a stage, unless that fails. "], "molecules": {"TaCl5": {"spin": "singlet", "reacting_bonds": ["Ta–Cl 2.27 Å, order 1.22"], "charges_e": ["Ta +0.61"], "dipole_D": 0.0, "symmetry_number": 6}, "GeH3": {"spin": "doublet", "dipole_D": 0.02, "symmetry_number": 3}, "TaCl4": {"spin": "doublet", "charges_e": ["Ta +0.54"], "dipole_D": 0.01, "symmetry_number": 4}, "GeH3Cl": {"spin": "singlet", "reacting_bonds": ["Ge–Cl 2.15 Å, order 1.01"], "charges_e": ["Ge +0.33"], "dipole_D": 2.04, "symmetry_number": 3}}, "reaction_enthalpy_at_298_K_kJ_mol": {"ωB97M-V": -66.6, "PW6B95-D3(BJ)": -54.9, "PBE0-D3(BJ)": -54.5, "r²SCAN-D4": -36.8, "CCSD(T)": -54.8, "range": "29.8 kJ/mol, 56% of their mean size", "signs": "agree"}, "of_which_zero_point_kJ_mol": 7.2, "reaction_entropy_at_298_K_J_mol_K": 18.6, "ωB97M-V_reaction_free_energy_at_1_bar_kJ_mol": {"100 °C": -73.4, "200 °C": -75.0, "300 °C": -76.4, "400 °C": -77.7}, "paths": [{"whole_spin": "doublet", "tries": 264, "path": "The lowest found. A lower one may exist.", "stages": [{"saddle_between": "the reactants' complex and the products' complex, by descents in DFT", "imaginary_mode_cm-1": "41i", "enthalpy_over_the_free_reactants_at_298_K_kJ_mol": {"ωB97M-V": -25.5, "PW6B95-D3(BJ)": -37.4, "PBE0-D3(BJ)": -34.6, "r²SCAN-D4": -27.3, "CCSD(T)": -28.0, "range": "11.9 kJ/mol, 39% of their mean size", "signs": "agree"}, "of_which_zero_point_kJ_mol": 8.6, "entropy_at_298_K_J_mol_K": -156.9, "parting": ["Ta–Cl 2.40 Å, order 0.90"], "forming": ["Ge–Cl 2.84 Å, order 0.20"], "other_bonds_between_the_two": ["Ta–Ge 2.85 Å, order 0.51"], "charge_on_the_first_reactants_atoms_e": -0.13, "spin_on_them": 0.55, "structure_Å": "Ta 0.00 0.00 0.00; Cl -0.07 -0.45 -2.22; Cl 1.97 -1.00 0.63; Cl 1.06 2.05 0.14; Cl -2.08 1.18 -0.16; Cl -1.15 -1.75 0.98; Ge -0.95 1.09 2.45; H -0.99 2.62 2.43; H 0.28 0.55 3.21; H -2.25 0.45 2.91"}], "lowest_complexes_found": [{"what": "the products' complex", "enthalpy_over_the_free_reactants_at_298_K_kJ_mol": {"ωB97M-V": -98.0, "PW6B95-D3(BJ)": -84.8, "PBE0-D3(BJ)": -81.6, "r²SCAN-D4": -58.0, "range": "40.0 kJ/mol, 50% of their mean size", "signs": "agree"}, "entropy_at_298_K_J_mol_K": -127.7, "parting": ["Ta–Cl 2.69 Å, order 0.35"], "forming": ["Ge–Cl 2.21 Å, order 0.82"], "charge_on_the_first_reactants_atoms_e": -0.25, "spin_on_them": 0.99}, {"what": "the reactants' complex", "enthalpy_over_the_free_reactants_at_298_K_kJ_mol": {"ωB97M-V": -29.2, "PW6B95-D3(BJ)": -40.5, "PBE0-D3(BJ)": -37.9, "r²SCAN-D4": -31.1, "range": "11.3 kJ/mol, 33% of their mean size", "signs": "agree"}, "entropy_at_298_K_J_mol_K": -133.0, "parting": ["Ta–Cl 2.34 Å, order 1.07"], "forming": ["Ge–Cl 3.13 Å, order 0.07"], "other_bonds_between_the_two": ["Ta–Ge 2.93 Å, order 0.45"], "charge_on_the_first_reactants_atoms_e": -0.13, "spin_on_them": 0.45}]}], "rates": {"°C": [100, 200, 300, 400], "log10_rate_constant_cm3_per_molecule_and_s": {"ωB97M-V": [-11.1, -11.6, -12.0, -12.2], "PW6B95-D3(BJ)": [-9.8, -10.4, -10.9, -11.3], "PBE0-D3(BJ)": [-10.0, -10.7, -11.1, -11.5], "r²SCAN-D4": [-10.8, -11.4, -11.8, -12.0], "CCSD(T)": [-10.7, -11.4, -11.7, -12.0], "range": [1.3, 1.2, 1.1, 0.9]}, "ωB97M-V_log10_chance_per_collision": [-1.5, -2.1, -2.5, -2.7], "ωB97M-V_limited_at_300_°C_by": "a saddle", "ωB97M-V_tunnelling_factor_at_the_highest_saddle": [1.0, 1.0, 1.0, 1.0]}, "doubts": ["An open 5d shell has strong spin–orbit coupling, which is left out, and can move these energies by tens of kJ/mol.", "Some of these results are doubtful; see the notes after them."], "notes_on_the_results": {"doubts": ["Its highest saddle lies below the free reactants in electronic energy, where transition-state theory overstates the rate. No barrier was sought on the way into the complex before it."]}, "run_times": ["search over shapes, conformers and spins, with the learned potential OrbMol-v2, 4 runs (4 to 6 atoms): 11 to 21 s each on 4 vCPUs (AMD EPYC, Intel Xeon).", "ωB97X-D3(BJ) relaxations and vibrations, and single points in four functionals, in PySCF (6 atoms): 623 s on 8 vCPUs (AMD EPYC).", "ωB97X-D3(BJ) relaxations and vibrations, and single points in four functionals, in PySCF, 2 runs (4 to 5 atoms): 32 to 82 s each on 4 vCPUs (AMD EPYC).", "ωB97X-D3(BJ) relaxations and vibrations, and single points in four functionals, in PySCF (5 atoms): 549 s on 16 vCPUs (AMD EPYC).", "search for a reaction's path, with the learned potential OrbMol-v2, 2 runs (10 atoms): 312 to 327 s each on 16 vCPUs (AMD EPYC).", "ωB97X-D3(BJ) saddle search and vibrations, and single points in four functionals, in PySCF (10 atoms): 6,606 s on 8 vCPUs (Intel Xeon).", "ωB97X-D3(BJ) relaxation of a complex, its vibrations, and single points in four functionals, in PySCF, 2 runs (10 atoms): 2,648 to 2,979 s each on 8 vCPUs (AMD EPYC, Intel Xeon).", "CCSD(T) in a triple-zeta basis, and MP2 in that and a quadruple-zeta one, in PySCF (10 atoms): 11,786 s on 32 vCPUs (AMD EPYC).", "CCSD(T) in a triple-zeta basis, and MP2 in that and a quadruple-zeta one, in PySCF, 2 runs (5 to 6 atoms): 460 to 1,364 s each on 16 vCPUs (AMD EPYC).", "CCSD(T) in a triple-zeta basis, and MP2 in that and a quadruple-zeta one, in PySCF, 2 runs (4 to 5 atoms): 41 to 65 s each on 4 vCPUs (AMD EPYC)."]}